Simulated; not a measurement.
{"material": "P6₃/mmc RhTe(10-10) on Ima2 Sr₂In₂O₅(100)", "family": "metals on semiconductors and insulators", "design": {"substrate": "Sr2In2O5", "film": "RhTe", "fit": 1}, "method": "One abrupt interface between two stoichiometric slabs in vacuum, at 0 K, with the film strained to the substrate. Indices are on the axes of each space group's standard setting. Each crystal was relaxed beforehand in r²SCAN+rVV10 in VASP. The learned potential PET-MAD ranked its faces and endings, and with D3 chose the arrangement, and but for magnetic metals and some other magnets set the film's thinning and inner displacements and each slab's far face, which DFT holds as they are. r²SCAN+rVV10 in our DFT code (PAW, 480 eV, dipole correction) relaxed up to 6 Å on each side of the interface, and the same atoms of each slab alone, for up to three pairs of endings. The values are those of the pair with the highest work of separation less the cost of its two cuts, which is the potential's less what the bare slabs gain in DFT. That pair's bare substrate is then looked up in a table, made once beforehand, of the slabs that this library's calculations relaxed for the same cut of that face. The lowest in the same cell and on the same k-mesh is taken, unless one on another mesh, or in a smaller cell that tiles this one, is clearly lower. Any with more paired anions is passed over. The table's slab is run as it stands, in this cell and on this k-mesh, and here it's 0.41 J/m² lower than the search's own. So the work of separation, the substrate's bare levels and the dipole are that slab's. The bare film is the search's own, and may not be its lowest. The field that carries the joined cell's band edges to the interface is still fitted with the search's own slab. Band edges are those of the unstrained bulk crystals in HSE06, plus any spin–orbit shift, lined up by the atoms' potentials in each slab's middle, and followed to the interface along any field there. The spin–orbit shifts of Sr₂In₂O₅ are from r²SCAN in VASP. For Sr₂In₂O₅, VASP's first run ended with a residual of over 0.02 in its density, so the shifts are a second's, which left the kinetic energy's density unmixed.", "check_against_measurements": {"summary": "The barriers were compared with published measurements on 249 pairs, whatever face was measured and with a pair's two barriers related by its measured gap, and were 0.45 eV off for electrons and 0.53 for holes (root mean square), with the largest misses on wide gaps. Their differences between two substrates under one metal beat predicting none, though for electrons only narrowly without the gaps of over 5 eV, but those between two metals on one substrate didn't: they were 0.44 eV off against 0.38, though 70% of those measured at 0.2 eV or more had the right sign. The works were compared with those of 62 pairs, mostly from liquid drops on ceramics or glass and then raised by 28% (the median by which the solid metals' calculated surface energies exceed their liquids' measured surface tensions), and were 0.76 J/m² too high on average, most of all on nitrides, SiC and diamond, and their differences were worse than predicting none (1.04 against 0.54 J/m²). The dipole is unchecked. Where two metals' barriers were calculated to differ by 0.65 eV or more, the measured difference was typically a third of that, so a ranking of metals is the calculation's, and may not hold in real contacts. The 25 electron barriers that were calculated at 0.6 eV or less, with 1.5 eV or more for holes, were 0.5 eV too low on average. About a fifth of the library was added after this comparison: most of its magnets, ordered alloys and semimetals, every crystal of over 24 atoms, and those with Pr, Nd or a noble gas. Eleven electron barriers with those metals, seven of them Cr's, were then 0.77 eV off, or 0.43 without Cr on BN, which was 2.2 eV too low. Three more were stopped unfinished.", "properties": {"electron barrier": {"bar": "missed, with an error in a change of substrate of 0.63 eV, against a bar of 0.40 and 1.31 for predicting no change", "least_change_taken_as_resolved": "0.65 eV"}, "hole barrier": {"bar": "missed, with an error in a change of substrate of 0.80 eV, against a bar of 0.40 and 1.71 for predicting no change", "least_change_taken_as_resolved": "0.8 eV"}}, "failed": {"a barrier's change between two metals on one substrate": "an error of 0.44 eV, against a bar of 0.40 and 0.38 for predicting no change", "work of separation": "an error in a change of 1.04 J/m², against a bar of 0.45 and 0.54 for predicting no change"}}, "known_limit": "Against measurements of liquid metals on crystals with a gap, this method's works of separation did worse than predicting no change. They are those of ideal, clean faces, and can be many times the measured ones, above all on diamond, SiC and nitrides. Our DFT code often warns that a k-mesh, which is shifted off Γ, lacks the crystal's symmetry. For 107 bulk crystals with that warning, the HSE06 gaps were within 0.1 eV of VASP's. Its effect on the slabs is untested.", "warnings": ["Nothing tests how far the two crystals would react in time, or whether this interface could be grown. Other faces, endings or oxygen contents can give very different values."], "caution": "Some of these results are doubtful; see the notes after them.", "substrate": {"formula": "Sr2In2O5", "space_group": "Ima2", "lattice_lengths_A": [15.853, 6.059, 5.819], "face": "(100)", "cells_in_the_ending": 1, "outer_planes_before_relaxing": "InO, O₂ at 1.8 Å, Sr₂ at 2.3 Å (the cut goes through a plane of In₂O₂, and leaves it partly filled, with InO)", "on_the_relaxed_bare_face": "each element's outermost atom lies at a depth of 0.0 Å for Sr, 0.4 Å for O and 1.5 Å for In", "hse06_gap_eV": 2.3, "r2scan_rvv10_gap_without_spin_orbit_coupling_eV": 1.4, "spin_orbit_coupling_included": true, "bare_ionisation_energy_eV": 4.33, "bare_electron_affinity_eV": 2.03}, "film": {"formula": "RhTe", "space_group": "P6_3/mmc", "lattice_lengths_A": [4.006, 4.006, 5.693], "face": "(10-10)", "cells_in_the_ending": 1, "outer_planes_before_relaxing": "Te, Rh₂ at 1.2 Å, Te at 2.3 Å", "on_the_relaxed_bare_face": "each element's outermost atom lies at a depth of 0.0 Å for Te and 1.2 Å for Rh", "note": "The lattice lengths are the unstrained crystal's, and the bare levels the strained film's.", "bare_work_function_eV": 4.8}, "fit": "3 cells of RhTe(10-10) on 2 of Sr₂In₂O₅(100), with [0001] along [001], in 70.5 Å² and 156 atoms; the film is strained by +2.2% and +0.8% in the plane and −1.6% along its normal", "values": {"electron_barrier_eV": 0.13, "hole_barrier_eV": 2.16, "work_of_separation_J_per_m2": 0.84, "shortest_distance_across_A": 1.97, "interface_dipole_eV": 2.63}, "standard_errors": {"electron_barrier_eV": 0.2, "hole_barrier_eV": 0.2, "interface_dipole_eV": 0.2}, "definitions": {"electron_barrier_eV": "The substrate's conduction edge less the Fermi level.", "hole_barrier_eV": "The Fermi level less the substrate's valence edge.", "work_of_separation_J_per_m2": "The energy to part the interface into two relaxed slabs, with the film still strained.", "shortest_distance_across_A": "The shortest distance between an atom of the substrate and one of the film.", "interface_dipole_eV": "How far joining raises the film's levels against the substrate's, from where a common vacuum level puts them.", "standard_errors": "Rough allowances for tied endings, a field in a slab, charge in r²SCAN's bands or a semimetal's gap on the k-mesh. They aren't statistical, and leave out the method's own error."}, "search": ["the learned potential PET-MAD, with D3's dispersion, relaxed 32 placings, and has a work of separation of 1.36 J/m² for this one, against its own bare slabs", "Sr₂In₂O₅ ends, before relaxing and in one cell of its face, in InO, O₂ at 1.8 Å, Sr₂ at 2.3 Å (the cut goes through a plane of In₂O₂, and leaves it partly filled, with InO)", "RhTe ends, before relaxing and in one cell of its face, in Te, Rh₂ at 1.2 Å, Te at 2.3 Å"], "other_endings": [], "bonding": "shortest distance across 1.97 Å (Te–O, the film's atom first); contacts within 1.17 times their covalent radii and 0.7 Å of both atoms' shortest: Te–O 4.3 per nm² at 1.97–2.01 Å, Rh–O 2.8 per nm² at 2.22–2.30 Å, Rh–In 5.7 per nm² at 2.56–2.73 Å, Te–In 4.3 per nm² at 2.99–3.13 Å, Te–Sr 1.4 per nm² at 3.26 Å", "structure": {"cell_A": [[5.819, 0.0, 0.0], [0.0, 12.118, 0.0], [0.0, 0.0, 50.4]], "symbols": "In O O O Sr Sr O O In In O O Sr Sr O O In In O O O O Sr Sr O O In In O O Sr Sr O O In In O O O O Sr Sr O O In In O O Sr Sr O O In O In O O O Sr Sr O O In In O O Sr Sr O O In In O O O O Sr Sr O O In In O O Sr Sr O O In In O O O O Sr Sr O O In In O O Sr Sr O O In O Te Rh Rh Te Te Rh Rh Te Te Rh Rh Te Te Rh Rh Te Te Rh Rh Te Te Rh Rh Te Te Rh Rh Te Te Rh Rh Te Te Rh Rh Te Te Rh Rh Te Te Rh Rh Te Te Rh Rh Te", "substrate_atoms": 108, "positions_from_the_learned_potential_A": [[2.84, 5.62, 6.86], [2.9, 3.75, 6.53], [2.64, 0.56, 8.55], [5.49, 2.57, 8.74], [0.0, 0.28, 9.22], [3.04, 2.96, 8.92], [1.44, 4.58, 10.55], [4.34, 4.66, 10.56], [2.86, 0.04, 10.89], [5.77, 3.07, 10.75], [1.4, 1.53, 11.1], [4.33, 1.49, 11.18], [0.03, 5.91, 12.51], [2.94, 3.17, 12.51], [2.61, 5.58, 13.01], [5.52, 3.51, 13.01], [0.19, 2.65, 14.78], [3.1, 0.38, 14.78], [2.28, 2.32, 14.78], [5.19, 0.71, 14.78], [5.52, 3.51, 16.55], [2.61, 5.58, 16.55], [2.94, 3.17, 17.04], [0.03, 5.91, 17.04], [4.34, 1.48, 18.48], [1.43, 1.55, 18.48], [5.77, 3.03, 18.74], [2.86, 0.0, 18.74], [4.34, 4.58, 19.01], [1.43, 4.51, 19.01], [2.94, 2.89, 20.44], [0.03, 0.14, 20.44], [5.52, 2.55, 20.93], [2.61, 0.48, 20.93], [3.1, 5.68, 22.71], [0.19, 3.41, 22.71], [5.19, 5.35, 22.71], [2.28, 3.74, 22.71], [2.61, 0.48, 24.48], [5.52, 2.55, 24.48], [0.03, 0.14, 24.95], [2.9, 2.86, 24.97], [1.37, 4.54, 26.43], [4.34, 4.61, 26.46], [2.85, 12.09, 26.68], [5.74, 3.03, 26.58], [1.4, 1.57, 26.81], [4.29, 1.54, 26.99], [0.0, 5.89, 28.28], [2.86, 3.2, 28.36], [2.55, 5.64, 28.74], [5.23, 3.58, 29.27], [2.76, 0.39, 30.5], [1.36, 1.88, 29.82], [2.84, 11.68, 6.86], [2.9, 9.81, 6.53], [2.64, 6.62, 8.55], [5.49, 8.63, 8.74], [0.0, 6.33, 9.22], [3.04, 9.02, 8.92], [1.44, 10.64, 10.55], [4.34, 10.72, 10.56], [2.86, 6.1, 10.89], [5.77, 9.13, 10.75], [1.4, 7.59, 11.1], [4.33, 7.55, 11.18], [0.03, 11.97, 12.51], [2.94, 9.23, 12.51], [2.61, 11.64, 13.01], [5.52, 9.57, 13.01], [0.19, 8.71, 14.78], [3.1, 6.44, 14.78], [2.28, 8.38, 14.78], [5.19, 6.77, 14.78], [5.52, 9.57, 16.55], [2.61, 11.64, 16.55], [2.94, 9.23, 17.04], [0.03, 11.97, 17.04], [4.34, 7.54, 18.48], [1.43, 7.61, 18.48], [5.77, 9.09, 18.74], [2.86, 6.06, 18.74], [4.34, 10.64, 19.01], [1.43, 10.57, 19.01], [2.94, 8.94, 20.44], [0.03, 6.2, 20.44], [5.52, 8.61, 20.93], [2.61, 6.54, 20.93], [3.1, 11.74, 22.71], [0.19, 9.47, 22.71], [5.19, 11.41, 22.71], [2.28, 9.8, 22.71], [2.61, 6.54, 24.48], [5.52, 8.61, 24.48], [0.04, 6.21, 24.92], [2.93, 8.99, 25.03], [1.39, 10.6, 26.28], [4.37, 10.64, 26.5], [2.86, 6.12, 26.66], [5.79, 9.12, 26.57], [1.41, 7.66, 26.95], [4.35, 7.61, 27.07], [0.04, 0.07, 28.42], [3.05, 9.12, 28.77], [2.55, 11.52, 28.74], [5.48, 10.05, 29.6], [2.79, 5.9, 30.73], [2.76, 8.03, 30.95], [2.67, 8.47, 43.87], [1.28, 10.48, 42.67], [4.06, 10.49, 42.66], [5.58, 0.39, 41.76], [2.67, 10.49, 40.46], [1.21, 0.39, 39.43], [4.12, 0.39, 39.43], [5.58, 10.49, 38.28], [2.66, 8.47, 37.12], [1.23, 10.48, 35.95], [4.17, 10.54, 35.99], [5.55, 0.45, 34.78], [2.75, 10.34, 33.79], [1.29, 8.43, 32.63], [4.18, 8.44, 32.63], [5.61, 10.44, 31.53], [2.67, 0.39, 43.87], [1.28, 2.4, 42.67], [4.06, 2.41, 42.66], [5.58, 4.43, 41.76], [2.67, 2.41, 40.46], [1.21, 4.43, 39.43], [4.12, 4.43, 39.43], [5.58, 2.41, 38.28], [2.66, 0.39, 37.12], [1.21, 2.39, 36.0], [4.1, 2.44, 35.97], [5.62, 4.38, 34.85], [2.75, 2.38, 33.54], [1.48, 0.1, 32.74], [4.65, 0.82, 32.15], [5.81, 2.79, 30.99], [2.67, 4.43, 43.87], [1.28, 6.44, 42.67], [4.06, 6.45, 42.66], [5.58, 8.47, 41.76], [2.67, 6.45, 40.46], [1.21, 8.47, 39.43], [4.12, 8.47, 39.43], [5.58, 6.45, 38.28], [2.66, 4.43, 37.12], [1.2, 6.43, 36.02], [4.15, 6.41, 36.02], [5.64, 8.48, 34.84], [2.68, 6.43, 33.85], [1.31, 4.47, 32.47], [4.21, 4.5, 32.57], [5.65, 6.48, 31.5]], "relaxed_positions_A": [[2.84, 5.62, 6.86], [2.9, 3.75, 6.53], [2.64, 0.56, 8.55], [5.49, 2.57, 8.74], [0.0, 0.28, 9.22], [3.04, 2.96, 8.92], [1.44, 4.58, 10.55], [4.34, 4.66, 10.56], [2.86, 0.04, 10.89], [5.77, 3.07, 10.75], [1.4, 1.53, 11.1], [4.33, 1.49, 11.18], [0.03, 5.91, 12.51], [2.94, 3.17, 12.51], [2.61, 5.58, 13.01], [5.52, 3.51, 13.01], [0.19, 2.65, 14.78], [3.1, 0.38, 14.78], [2.28, 2.32, 14.78], [5.19, 0.71, 14.78], [5.52, 3.51, 16.55], [2.61, 5.58, 16.55], [2.94, 3.17, 17.04], [0.03, 5.91, 17.04], [4.34, 1.48, 18.48], [1.43, 1.55, 18.48], [5.77, 3.03, 18.74], [2.86, 0.0, 18.74], [4.34, 4.58, 19.01], [1.43, 4.51, 19.01], [2.94, 2.89, 20.44], [0.03, 0.14, 20.44], [5.52, 2.55, 20.93], [2.61, 0.48, 20.93], [3.1, 5.68, 22.71], [0.19, 3.41, 22.71], [5.19, 5.35, 22.71], [2.28, 3.74, 22.71], [2.61, 0.48, 24.48], [5.52, 2.55, 24.48], [0.04, 0.15, 24.94], [2.9, 2.87, 24.97], [1.39, 4.53, 26.42], [4.36, 4.64, 26.43], [2.86, 12.1, 26.67], [5.74, 3.03, 26.59], [1.41, 1.57, 26.81], [4.29, 1.56, 26.98], [0.0, 5.91, 28.27], [2.85, 3.19, 28.38], [2.56, 5.63, 28.73], [5.26, 3.59, 29.2], [2.74, 0.36, 30.51], [1.33, 1.83, 29.8], [2.84, 11.68, 6.86], [2.9, 9.81, 6.53], [2.64, 6.62, 8.55], [5.49, 8.63, 8.74], [0.0, 6.33, 9.22], [3.04, 9.02, 8.92], [1.44, 10.64, 10.55], [4.34, 10.72, 10.56], [2.86, 6.1, 10.89], [5.77, 9.13, 10.75], [1.4, 7.59, 11.1], [4.33, 7.55, 11.18], [0.03, 11.97, 12.51], [2.94, 9.23, 12.51], [2.61, 11.64, 13.01], [5.52, 9.57, 13.01], [0.19, 8.71, 14.78], [3.1, 6.44, 14.78], [2.28, 8.38, 14.78], [5.19, 6.77, 14.78], [5.52, 9.57, 16.55], [2.61, 11.64, 16.55], [2.94, 9.23, 17.04], [0.03, 11.97, 17.04], [4.34, 7.54, 18.48], [1.43, 7.61, 18.48], [5.77, 9.09, 18.74], [2.86, 6.06, 18.74], [4.34, 10.64, 19.01], [1.43, 10.57, 19.01], [2.94, 8.94, 20.44], [0.03, 6.2, 20.44], [5.52, 8.61, 20.93], [2.61, 6.54, 20.93], [3.1, 11.74, 22.71], [0.19, 9.47, 22.71], [5.19, 11.41, 22.71], [2.28, 9.8, 22.71], [2.61, 6.54, 24.48], [5.52, 8.61, 24.48], [0.05, 6.21, 24.92], [2.93, 8.99, 25.02], [1.4, 10.6, 26.29], [4.4, 10.68, 26.45], [2.86, 6.11, 26.66], [5.79, 9.12, 26.56], [1.41, 7.66, 26.95], [4.34, 7.64, 27.06], [0.04, 0.05, 28.4], [2.98, 9.1, 28.76], [2.61, 11.52, 28.73], [5.58, 10.01, 29.59], [2.8, 5.9, 30.73], [2.76, 8.04, 30.96], [2.69, 8.46, 43.84], [1.3, 10.47, 42.64], [4.08, 10.48, 42.63], [5.6, 0.38, 41.73], [2.69, 10.48, 40.44], [1.23, 0.38, 39.4], [4.14, 0.38, 39.4], [5.6, 10.48, 38.25], [2.69, 8.46, 37.09], [1.26, 10.45, 35.94], [4.19, 10.51, 35.97], [5.55, 0.44, 34.76], [2.77, 10.35, 33.76], [1.27, 8.45, 32.66], [4.18, 8.44, 32.62], [5.61, 10.44, 31.52], [2.69, 0.38, 43.84], [1.3, 2.39, 42.64], [4.08, 2.4, 42.63], [5.6, 4.42, 41.73], [2.69, 2.4, 40.44], [1.23, 4.42, 39.4], [4.14, 4.42, 39.4], [5.6, 2.4, 38.25], [2.69, 0.38, 37.09], [1.23, 2.4, 35.95], [4.11, 2.45, 35.94], [5.63, 4.38, 34.83], [2.72, 2.38, 33.52], [1.43, 0.07, 32.71], [4.63, 0.86, 32.15], [5.79, 2.79, 30.93], [2.69, 4.42, 43.84], [1.3, 6.43, 42.64], [4.08, 6.44, 42.63], [5.6, 8.46, 41.73], [2.69, 6.44, 40.44], [1.23, 8.46, 39.4], [4.14, 8.46, 39.4], [5.6, 6.44, 38.25], [2.69, 4.42, 37.09], [1.22, 6.43, 35.99], [4.16, 6.41, 35.99], [5.63, 8.46, 34.83], [2.68, 6.41, 33.82], [1.3, 4.44, 32.42], [4.2, 4.45, 32.58], [5.64, 6.49, 31.48]], "largest_force_eV_per_A": 0.026}, "notes_on_the_results": {"warnings": ["Alone, the slab of Sr₂In₂O₅ carries a field, by which its bare levels were moved 0.14 eV.", "Alone, the slab of Sr₂In₂O₅ has states deep in its gap, as a face that isn't fully reconstructed does. Its bare levels, the dipole and the work may therefore be far from a real surface's, and so may the line-up where the crystals hardly bond.", "The Fermi level has reached r²SCAN's own conduction band, whose carriers hold it back, so the barriers are less sure. The edges are read just behind the relaxed atoms.", "The joined cell has rearranged, moving an atom of O in Sr₂In₂O₅ by 1.4 Å, and another search could end elsewhere.", "Alone, the slab of Sr₂In₂O₅ has rearranged, moving an atom of In by 3.5 Å. Its bare levels are that slab's, and the work is measured against it.", "The method joins the film to the table's slab again only where under 0.5 J/m² of work is left, so this joined cell is the search's own, and may not be the lowest. A lower one would have a higher work, and could have another line-up and dipole.", "The comparison with measurements had each search's own bare slabs and joined cell, so it doesn't test a work that is found this way."]}, "run_times": ["structure search with the learned potential PET-MAD and D3 (156 atoms): 627 s on 16 vCPUs (AMD EPYC).", "r²SCAN+rVV10 potentials and edges of a bulk crystal in our DFT code (18 atoms): 13 s on 16 vCPUs (AMD EPYC).", "HSE06 band edges of a bulk crystal in our DFT code (18 atoms): 15 s on 60 vCPUs (AMD EPYC).", "r²SCAN+rVV10 relaxation of a slab in our DFT code, 3 runs (48 to 156 atoms): 57 to 740 s each on 16 vCPUs (AMD EPYC, Intel Xeon).", "r²SCAN+rVV10 single point of a slab in our DFT code (156 atoms): 333 s on 60 vCPUs (Intel Xeon).", "r²SCAN+rVV10 single point of a slab in our DFT code, 2 runs (48 to 108 atoms): 82 to 380 s each on 16 vCPUs (AMD EPYC, Intel Xeon).", "r²SCAN+rVV10 single point of the table's slab in our DFT code (108 atoms): 221 s on 16 vCPUs (Intel Xeon).", "HSE06 band edges of Sr₂In₂O₅, at listed points and over the zone, in our DFT code (18 atoms): 29 s on 16 vCPUs (Intel Xeon)."]}